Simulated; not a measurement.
{"property": "local vibrational modes of a defect", "host": "silicon", "formula": "Si", "defect": "S on a site of Si paired with an interstitial Cl", "symbol": "S_Si–Cl_i", "charge": "0", "space_group_of_the_host": "Fd-3m", "series": ["Local modes of S on a site of Si paired with another defect, in silicon", "Local modes of S_Si–Cl_i in silicon, by charge", "Local modes of S_Si–Cl_i(0) across hosts"], "method": "Every value is calculated by DFT, and not measured, in the plane-wave PAW program VASP 6.6.1, and is in the meta-GGA r²SCAN unless it's under another method's name. The cell has 216 sites, on the lattice of r²SCAN in our DFT code, with one mean-value k-point, a cutoff of 500 eV and the PAW files Cl_GW, S_GW and Si. Each run began with a rough one in PBEsol. The form and spin that it starts from were the lowest at this charge in HSE06, in a search of many sites, shapes and spins in our DFT code, on an earlier build, in which this charge is stable for some Fermi levels. That leaves out states whose carrier spreads into the host's bands. Such a search misses a lower form in about 4% of cases. r²SCAN relaxed that start, and moved each light atom (S#1 and Cl#2) by ±0.02 Å along three axes. The other force constants began as the perfect supercell's in r²SCAN, with guessed springs for new bonds. Those that a local mode needs were then calculated, by further moves along it, until at least 95% of it lay along calculated moves. That analysis is by our own code. To compare methods, r²SCAN, the screened hybrid HSE06 and the GGAs PBEsol and RPBE were each set to relax the defect in a cell of 64 sites with one k-point, and to move one light atom there along its stiffest axis. All keep that one lattice. Each method's own would change its values. There is no dispersion term, spin–orbit coupling, temperature or zero-point expansion of the lattice.", "lab_check": "For modes of heavier atoms, r²SCAN passed a check against 45 measured lines in semiconductors, with none in an oxide. It found no mode for one. Its harmonic values of the rest were 2.0% off on average and 9% at worst, and its changes between defects in one host were 8% off, with the right sign in 269 of the 270 that were over 3%. HSE06 was about 2% off, and PBEsol and RPBE 3 to 4% too low. Over both H and heavier atoms, 45 isotope shifts were 4.6% off. Most of the measured lines were read in abstracts, reviews and tables, and no mode in a gap of the host's bands was among them.", "known_error": "In four defects in silicon, a 2×2×2 k-mesh changed the local modes in this cell by at most 1.3%. But it changed the two of H beside Pt by 6% and 25%, and H beside Ag didn't converge on it, so a defect with a deep level and a soft bond can be much further off. Harder PAW files at 950 eV changed 115 defects' modes by 0.5% on average and 7% at most. Moving every atom changed three defects' by at most 0.2%. A mode near a band's edge can count as local in one cell and not in another, and one can be missed if it's weakly localised, above all in a gap, or if it lies mostly on a displaced neighbour. Under 1,000 cm⁻¹ HSE06's values, which come from its forces, are now and then rough. ", "definitions": "A local mode here lies outside the perfect crystal's phonon bands (over 1% above their top, or in a gap and 2.5% clear of them), and has at least 30% of its kinetic energy on the light atoms and their neighbours. The defect's other atoms may have modes of their own, which are given apart, and only where they were calculated and lie over 2% above the bands. The point group is that of the atoms within about 3 Å of the defect, to 0.05 Å. Modes that it makes degenerate are given as one, at their mean, since the cell's shape and its k-points can split them, and can lower the point group too. Wavenumbers are harmonic unless they're called anharmonic, and are for each element's commonest isotope. Whether a mode shows in infrared absorption or Raman scattering isn't calculated. A light atom's force constants and own wavenumbers are with every other atom held, along its three principal axes, and aren't lines of a spectrum. Its quartiles are those of the wavenumbers among which its kinetic energy along that axis is shared once all atoms move. Inside the host's bands these are rough, since they rest mostly on the perfect crystal's force constants, and are no sharp lines. A small v is a vacancy.", "notes": ["PBEsol has no values, as by our test it relaxed to another structure, or put the unpaired electrons elsewhere."], "structure_in_r²SCAN": {"shape": "One S lies between the sites, with 3 Si at 2.17 to 2.81 Å and 1 Cl at 2.77 Å. One Cl lies between the sites, with 2 Si at 2.10 to 2.71 Å. A 4-fold site of Si is empty, 1.52 Å from the S and 1.30 Å from the Cl. Those two atoms are 2.77 Å apart.", "point_group": "Cs", "atoms_Å": {"S#1": "0.000 0.000 0.000", "Cl#2": "0.832 2.521 0.787", "Si#3": "2.264 2.990 2.247", "Si#4": "-0.835 -0.326 1.978", "Si#5": "1.980 -0.329 -0.840", "Si#6": "-1.085 2.904 -1.091"}, "largest_force_left_eV/Å": 0.009}, "electrons_in_r²SCAN": {"net_spin_μB": 1, "moments_in_the_atoms'_spheres_μB": {"Si#6": 0.19}, "least_gap_within_one_spin_at_the_k_point_eV": 0.6, "energies_of_other_net_spins_above_it_unrelaxed_with_64_sites_and_one_k_point_eV": {"3 μB": 1.35}}, "top_of_the_host's_phonon_bands_in_r²SCAN": "519 cm⁻¹, from the force constants of a perfect cell of 216 sites.", "local_modes": "In r²SCAN none was found about S#1 and Cl#2, whose motion is shared among the host's own modes, or only weakly localised.", "light_atoms_in_r²SCAN": [{"atom": "S#1", "neighbours_Å": {"Si#4": 2.171, "Si#5": 2.175}, "angle_between_them_°": 133, "principal_axes": [{"axis": "-0.70 -0.01 0.71", "force_constant_eV/Å²": 16.5, "own_wavenumber_cm⁻¹": 374, "quartiles_cm⁻¹": [170, 410, 470]}, {"axis": "-0.59 -0.55 -0.59", "force_constant_eV/Å²": 8.05, "own_wavenumber_cm⁻¹": 262, "quartiles_cm⁻¹": [180, 270, 290]}, {"axis": "-0.40 0.83 -0.38", "force_constant_eV/Å²": 4.63, "own_wavenumber_cm⁻¹": 198, "quartiles_cm⁻¹": [80, 130, 240]}]}, {"atom": "Cl#2", "neighbours_Å": {"Si#3": 2.097}, "principal_axes": [{"axis": "-0.62 -0.49 -0.62", "force_constant_eV/Å²": 15.7, "own_wavenumber_cm⁻¹": 349, "quartiles_cm⁻¹": [160, 350, 450]}, {"axis": "0.31 -0.87 0.39", "force_constant_eV/Å²": 2.54, "own_wavenumber_cm⁻¹": 141, "quartiles_cm⁻¹": [80, 80, 140]}, {"axis": "-0.73 0.05 0.69", "force_constant_eV/Å²": 0.86, "own_wavenumber_cm⁻¹": 82, "quartiles_cm⁻¹": [50, 50, 50]}]}], "own_wavenumber_of_S#1_along_its_stiffest_axis": {"by_method_with_64_sites_and_one_k_point_cm⁻¹": {"r²SCAN": 375, "HSE06": 381, "RPBE": 361}, "methods'_range_as_%_of_their_mean": 5.4}, "bonds_by_method_with_64_sites_and_one_k_point_Å": {"mean from S#1 to Si#4 and Si#5": {"r²SCAN": 2.169, "HSE06": 2.172, "RPBE": 2.186}, "Cl#2–Si#3": {"r²SCAN": 2.135, "HSE06": 2.121, "RPBE": 2.194}}, "host_crystal": {"primitive_cell_Å": ["0.0000 2.7221 -2.7221", "-2.7221 -2.7221 0.0000", "0.0000 2.7221 2.7221"], "supercell_matrices": {"216 sites": [[-3, -6, -3], [-3, 0, 3], [-3, 0, -3]], "64 sites": [[-2, -4, -2], [-2, 0, 2], [-2, 0, -2]]}}, "run_times": ["r²SCAN relaxation, force constants and local modes, in VASP, in the main cell (217 atoms): 16,258 s on 32 vCPUs (AMD EPYC).", "r²SCAN relaxation and displacements, in VASP, in the small cell (65 atoms): 611 s on 16 vCPUs (Intel Xeon).", "HSE06 relaxation and displacements, in VASP, in the small cell (65 atoms): 1,149 s on 32 vCPUs (Intel Xeon).", "PBEsol relaxation and displacements, in VASP, in the small cell (65 atoms): 274 s on 16 vCPUs (Intel Xeon).", "RPBE relaxation and displacements, in VASP, in the small cell (65 atoms): 227 s on 16 vCPUs (Intel Xeon).", "r²SCAN single point at another spin, in VASP, in the small cell (65 atoms): 67 s on 16 vCPUs (Intel Xeon)."]}